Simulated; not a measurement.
{"subject": "Diffusion of Nb in place of Al, with one Al vacancy, along the Σ5 (310)[001] symmetric tilt boundary of IrAl (CsCl type)", "series": ["Vacancies, alone or with a guest, diffusing along the Σ5 (310)[001] symmetric tilt boundary of IrAl (CsCl type), in which the moving element changes", "Diffusion of Nb in place of Al, with one Al vacancy, along grain boundaries of IrAl (CsCl type), in which the boundary changes"], "method": "Plane-wave PAW r²SCAN, at a cutoff of 570 eV, with no spin–orbit coupling, zero-point energy, tunnelling or entropy. The periodic cell has 156 sites and one defect, 9.0 Å from its images. Its size is fixed, as are the atoms at its second boundary, 12.8 Å away. The perfect crystal's cell has 128 sites, and meshes that are about as dense. A learned potential proposed the defect's forms and the hops between them, some of several atoms at once, within about 4.5 Å of the boundary. An optimiser of ours then relaxed on r²SCAN's forces the forms that might be lowest, and the forms and saddles of the lowest routes, aiming at 0.03 eV/Å, on 4 k-points and with a Gaussian smearing of 0.25 eV. Those runs had no spin. It passed by those of the host's hops that the potential, corrected by the case's DFT results, put about 0.3 eV or more under their route's top. Hops in which atoms pass from site to site in a ring round the cell, or that take an antisite about half its width from the rest of the defect, were left out. Each relaxed hop was traced from end to end, in steps that move no atom by more than about 1 Å, so a short one may have no points but its ends and its top. No frequencies were calculated. Each energy is a single point on 26 k-points, with a search for lower electronic states, extrapolated from a smearing of 0.15 eV. There the program solves a few k-points and interpolates to the rest, and the search's trials take a coarser mesh. The other methods are such single points on r²SCAN's deciding structures, on 26 k-points, scaled to their own volume of IrAl: PBEsol (330 eV, lengths × 0.9984) and RPBE (330 eV, lengths × 1.0128). Lengths, charges and moments are r²SCAN's. A route is a chain of hops that carries Nb on without end, at least partly along the named direction, and its migration barrier is its highest point over that defect's lowest form. A guest and its vacancy or extra atom travel together, within about half the cell's width, so routes on which they part are left out. Of the host's atoms only Al was sent from site to site, so forms and routes with antisites weren't sought, though any that turned up count. They could raise or lower the barrier. Each migration barrier counts from the lowest state in its own cell, so where the boundary binds the mover it can have a higher one than the crystal and still carry more.", "known_errors": "In random cases without a gap, a second search, twice as hard and on another potential, changed the easiest direction's value by 0.03 eV on average (2% of the mean value), and by over 0.1 eV in 4 of 32, and the other direction's by 0.02 eV on average (1% of the mean value), and by over 0.1 eV in 3 of 32. In tests, mostly of metals' grain boundaries, a new search in a cell of about twice the area changed the easiest direction's value by 0.15 eV on average (8% of the mean value), and by over 0.1 eV in 7 of 12, and the other direction's by 0.13 eV on average (6% of the mean value), and by over 0.1 eV in 3 of 11. One ordered boundary or interface at 0 K isn't a real one, which is more disordered and has many routes. Perfect IrAl is barely stable against vacancies, and in r²SCAN slightly unstable. ", "lab_check": "Too few measurements could be compared to pass or fail our migration barriers in conducting compounds. The mean error of r²SCAN was 1.56 eV for 3 loosely measured activation energies of guests in films of TiN (205% of their size, with all of ours too high). Such measurements disagree widely, and a film may have open gaps between its grains.", "clean_boundary": {"method": "r²SCAN", "crystal": "CsCl type", "sigma": 5, "disorientation_deg": 36.87, "energy_J_m2": 1.369, "excess_volume_A": 0.5, "work_of_separation_J_m2": 3.67, "roomiest_hole_radius_A": 2.25, "roomiest_hole_radius_in_the_bulk_A": 1.67, "repeat_in_coincidence_cells": 1, "found_by": "A search of 1,011 trials on interatomic potentials, ranked by the learned PET-MAD, varied the grains' slide, the boundary's number of atoms and its repeat, at the crystal's composition. r²SCAN relaxed the lowest candidates, and this is the lowest of those that ended soundly, or the simplest that ties with it."}, "in_the_perfect_crystal": [{"defect": "Nb in place of Al, with one Al vacancy", "searched": {"PET-MAD": {"starts": 20, "forms": 5, "paths": 5}, "r²SCAN": {"forms": 4, "paths": 1}}, "forms": [{"form": "A", "Nb": {"neighbours_A": {"Ir": [2.59, 2.59, 2.59, 2.59, 2.66, 2.67, 2.67, 2.67], "Al": [3.01, 3.01, 3.01, 3.01, 3.09]}, "next_atom_beyond_those_A": 4.16, "Voronoi_volume_A3": 14.2, "from_the_nearest_Al_site_A": 0.08, "Bader_charge_e": 1.6}, "emptiest_Al_site_before_it_was_emptied": {"neighbours_A": {"Ir": [2.59, 2.59, 2.59, 2.59, 2.59, 2.59, 2.59, 2.59], "Al": [2.99, 2.99, 2.99, 2.99, 2.99, 2.99]}, "next_atom_beyond_those_A": 4.23, "Voronoi_volume_A3": 13.4}, "nearest_atom_to_that_site_now_A": 2.6, "Nb_to_that_A": 2.92, "over_the_lowest_form_eV": {"r²SCAN": 0.0}}], "main_hops": [{"hop": 1, "between_forms": ["A", "A"], "atoms_that_move_A": [["Nb", 2.84]], "Nb_at_the_top": {"neighbours_A": {"Ir": [2.41, 2.42, 2.42, 2.42]}, "next_atom_beyond_those_A": 3.31, "Voronoi_volume_A3": 18.3, "Bader_charge_e": 1.53}, "top_over_its_two_ends_eV": {"r²SCAN": [3.89, 3.89]}, "top_over_the_lowest_form_eV": {"r²SCAN": 3.89}}], "lowest_route_in_any_direction": {"hops_in_a_repeat": 5, "repeat_A": 2.99, "highest_hop": 1, "migration_barrier_eV": {"r²SCAN": 3.89, "PBEsol": 3.8, "RPBE": 3.49}}}], "at_the_boundary": [{"defect": "Nb in place of Al, with one Al vacancy", "searched": {"PET-MAD": {"starts": 91, "forms": 70, "paths": 109}, "r²SCAN": {"forms": 11, "paths": 6}}, "forms": [{"form": "A", "Nb": {"height_A": 0.0, "neighbours_A": {"Ir": [2.65, 2.66, 2.9, 2.9, 2.91, 2.91], "Al": [2.79]}, "next_atom_beyond_those_A": 3.24, "Voronoi_volume_A3": 19.1, "from_the_nearest_Al_site_A": 1.33, "Bader_charge_e": 1.56}, "emptiest_Al_site_before_it_was_emptied": {"height_A": 1.3, "neighbours_A": {"Ir": [2.52, 2.52, 2.55, 2.55, 2.64, 2.64], "Al": [2.6, 2.88, 2.92, 2.99, 2.99, 3.11]}, "next_atom_beyond_those_A": 3.96, "Voronoi_volume_A3": 14.5}, "nearest_atom_to_that_site_now_A": 1.34, "Nb_to_that_A": 1.34, "over_the_lowest_form_eV": {"r²SCAN": 0.0}}, {"form": "B", "Nb": {"height_A": 1.12, "neighbours_A": {"Ir": [2.53, 2.58, 2.62, 2.7, 2.73, 2.8], "Al": [2.56, 3.01, 3.02, 3.07, 3.2]}, "next_atom_beyond_those_A": 3.54, "Voronoi_volume_A3": 16.2, "from_the_nearest_Al_site_A": 0.26, "Bader_charge_e": 1.3}, "emptiest_Al_site_before_it_was_emptied": {"height_A": 1.3, "neighbours_A": {"Ir": [2.52, 2.52, 2.55, 2.55, 2.64, 2.64], "Al": [2.6, 2.88, 2.92, 2.99, 2.99, 3.11]}, "next_atom_beyond_those_A": 3.96, "Voronoi_volume_A3": 14.5}, "nearest_atom_to_that_site_now_A": 2.25, "Nb_to_that_A": 2.87, "over_the_lowest_form_eV": {"r²SCAN": 1.38}}, {"form": "C", "Nb": {"height_A": 1.97, "neighbours_A": {"Ir": [2.49, 2.5, 2.69, 2.69, 2.76, 2.76, 2.79, 2.79], "Al": [3.01, 3.01, 3.07, 3.21]}, "next_atom_beyond_those_A": 3.91, "Voronoi_volume_A3": 15.4, "from_the_nearest_Al_site_A": 0.12, "Bader_charge_e": 1.57}, "emptiest_Al_site_before_it_was_emptied": {"height_A": 3.09, "neighbours_A": {"Ir": [2.49, 2.49, 2.6, 2.6, 2.61, 2.61, 2.63, 2.63]}, "next_atom_beyond_those_A": 2.96, "Voronoi_volume_A3": 13.4}, "nearest_atom_to_that_site_now_A": 2.45, "Nb_to_that_A": 2.9, "over_the_lowest_form_eV": {"r²SCAN": 1.75}}, {"form": "D", "Nb": {"height_A": 2.95, "neighbours_A": {"Ir": [2.48, 2.48, 2.63, 2.63, 2.69, 2.69, 2.75, 2.75], "Al": [3.02, 3.02, 3.09, 3.1, 3.17]}, "next_atom_beyond_those_A": 4.16, "Voronoi_volume_A3": 14.5, "from_the_nearest_Al_site_A": 0.17, "Bader_charge_e": 1.62}, "emptiest_Al_site_before_it_was_emptied": {"height_A": 1.96, "neighbours_A": {"Ir": [2.53, 2.53, 2.66, 2.66, 2.7, 2.7, 2.72, 2.72], "Al": [2.92, 2.99, 2.99, 3.02, 3.18]}, "next_atom_beyond_those_A": 3.91, "Voronoi_volume_A3": 14.6}, "nearest_atom_to_that_site_now_A": 2.57, "Nb_to_that_A": 2.88, "over_the_lowest_form_eV": {"r²SCAN": 2.16}}], "main_hops": [{"hop": 1, "between_forms": ["B", "B"], "atoms_that_move_A": [["Nb", 2.73]], "Nb_at_the_top": {"height_A": 0.93, "neighbours_A": {"Ir": [2.46, 2.48, 2.49], "Al": [2.69, 2.69]}, "next_atom_beyond_those_A": 3.22, "Voronoi_volume_A3": 18.6, "moment_muB": 0.57}, "top_over_its_two_ends_eV": {"r²SCAN": [1.48, 1.48]}, "top_over_the_lowest_form_eV": {"r²SCAN": 2.86}}, {"hop": 2, "between_forms": ["C", "D"], "atoms_that_move_A": [["Nb", 2.77]], "Nb_at_the_top": {"height_A": 2.23, "neighbours_A": {"Ir": [2.33, 2.35, 2.48, 2.69]}, "next_atom_beyond_those_A": 3.08, "Voronoi_volume_A3": 19.4, "Bader_charge_e": 1.56}, "top_over_its_two_ends_eV": {"r²SCAN": [3.57, 3.15]}, "top_over_the_lowest_form_eV": {"r²SCAN": 5.31}}], "lowest_route_along_[001]": {"hops_in_a_repeat": 5, "repeat_A": {"[001]": 2.99, "[1-30]": 0.0}, "highest_hop": 1, "migration_barrier_eV": {"r²SCAN": 2.86, "PBEsol": 2.8, "RPBE": 2.55}}, "lowest_route_along_[1-30]": {"hops_in_a_repeat": 24, "repeat_A": {"[001]": 0.0, "[1-30]": 9.47}, "highest_hop": 2, "migration_barrier_eV": {"r²SCAN": 5.31, "PBEsol": 5.22, "RPBE": 4.67}}}], "result": {"in the perfect crystal": {"migration_barrier_eV": {"r²SCAN": 3.89, "PBEsol": 3.8, "RPBE": 3.49}}, "along [001]": {"migration_barrier_eV": {"r²SCAN": 2.86, "PBEsol": 2.8, "RPBE": 2.55}}, "along [1-30]": {"migration_barrier_eV": {"r²SCAN": 5.31, "PBEsol": 5.22, "RPBE": 4.67}}, "easiest_direction_less_the_perfect_crystal_eV": {"r²SCAN": -1.03, "PBEsol": -1.01, "RPBE": -0.94}, "with_the_segregation_energy_counted": {"about": "That difference plus the segregation energy is the change in the activation energy of the flux that this defect carries, while it's dilute and in equilibrium with the perfect crystal. A strongly bound one soon fills its sites, and then gains less. Another defect may carry more.", "easiest_direction_less_the_perfect_crystal_eV": {"r²SCAN": -2.54, "PBEsol": -2.48, "RPBE": -2.21}, "agreement": "The methods agree on the sign. In r²SCAN, PBEsol and RPBE that flux has a lower activation energy along the boundary. They span 0.33 eV, or 13% of the largest."}, "log10_rates": {"about": "The common logarithm of (kT/h) exp(−E/kT), per second, with that migration barrier as E. The prefactor is assumed, and entropies and correlation are left out, so it may be off by a few powers of ten. It's for a defect that is already there.", "at_100_C": {"easiest direction": {"r²SCAN": -25.7, "PBEsol": -24.9, "RPBE": -21.5, "spread": 4.2}, "perfect crystal": {"r²SCAN": -39.6, "PBEsol": -38.4, "RPBE": -34.2, "spread": 5.4}}, "at_400_C": {"easiest direction": {"r²SCAN": -8.3, "PBEsol": -7.8, "RPBE": -5.9, "spread": 2.4}, "perfect crystal": {"r²SCAN": -16.0, "PBEsol": -15.3, "RPBE": -13.0, "spread": 3.0}}}}, "structures": {"of": "Nb in place of Al, with one Al vacancy, at the boundary, relaxed in r²SCAN", "cell_A": [[8.9808, 0.0, 0.0], [0.0, 9.4666, 0.0], [0.0, 0.0, 25.6128]], "boundary_at_z_A": 12.81, "symbols": "Ir Ir Ir Ir Ir Ir Ir Ir Ir Al Al Al Al Al Al Al Al Al Al Al Al Al Al Al Ir Ir Ir Ir Ir Ir Ir Ir Ir Ir Ir Ir Ir Ir Ir Ir Ir Ir Ir Ir Ir Ir Ir Ir Ir Ir Ir Ir Ir Ir Ir Ir Ir Ir Ir Ir Ir Ir Ir Ir Ir Ir Ir Ir Ir Ir Ir Ir Ir Ir Ir Ir Ir Ir Ir Ir Ir Ir Ir Ir Ir Ir Ir Ir Ir Ir Ir Ir Ir Al Al Al Al Al Al Al Al Al Al Al Al Al Al Al Al Al Al Al Al Al Al Al Al Al Al Al Al Al Al Al Al Al Al Al Al Al Al Al Al Al Al Al Al Al Al Al Al Al Al Al Al Al Al Al Al Al Al Al Al Al Nb", "lowest_form_A": [[0.0, 9.08, 0.0], [0.0, 6.04, 1.29], [0.0, 6.04, 24.32], [2.99, 9.08, 0.0], [2.99, 6.04, 1.29], [2.99, 6.04, 24.32], [5.99, 9.08, 0.0], [5.99, 6.04, 1.29], [5.99, 6.04, 24.32], [1.5, 4.19, 0.0], [1.5, 1.36, 1.3], [1.5, 7.98, 1.96], [1.5, 7.98, 23.66], [1.5, 1.36, 24.31], [4.49, 4.19, 0.0], [4.49, 1.36, 1.3], [4.49, 7.98, 1.96], [4.49, 7.98, 23.66], [4.49, 1.36, 24.31], [7.48, 4.19, 0.0], [7.48, 1.36, 1.3], [7.48, 7.98, 1.96], [7.48, 7.98, 23.66], [7.48, 1.36, 24.31], [0.0, 3.26, 2.1], [0.0, 0.4, 3.09], [0.0, 7.09, 4.06], [0.0, 4.25, 5.01], [0.0, 1.41, 5.92], [0.01, 8.05, 6.93], [0.0, 5.23, 7.85], [0.0, 2.38, 8.77], [0.04, 9.06, 9.78], [0.05, 6.24, 10.83], [-0.01, 3.38, 11.51], [-0.02, 0.52, 12.81], [-0.01, 3.38, 14.11], [0.06, 6.24, 14.78], [0.04, 9.06, 15.83], [0.0, 2.39, 16.84], [0.0, 5.24, 17.76], [0.01, 8.06, 18.68], [0.0, 1.41, 19.69], [-0.0, 4.25, 20.6], [0.0, 7.09, 21.55], [-0.0, 0.39, 22.52], [0.0, 3.26, 23.51], [3.0, 3.26, 2.1], [3.0, 0.4, 3.09], [2.99, 7.09, 4.06], [3.0, 4.25, 5.01], [2.99, 1.41, 5.92], [2.99, 8.05, 6.93], [2.99, 5.23, 7.85], [2.99, 2.38, 8.77], [2.96, 9.06, 9.78], [2.94, 6.24, 10.83], [3.01, 3.37, 11.51], [3.02, 0.52, 12.81], [3.01, 3.38, 14.11], [2.94, 6.24, 14.78], [2.96, 9.06, 15.83], [2.99, 2.39, 16.84], [2.99, 5.24, 17.76], [2.99, 8.06, 18.68], [3.0, 1.41, 19.69], [2.99, 4.25, 20.6], [2.99, 7.09, 21.55], [2.99, 0.39, 22.52], [2.99, 3.26, 23.51], [5.99, 3.26, 2.1], [5.99, 0.39, 3.1], [5.99, 7.09, 4.07], [5.99, 4.25, 5.01], [5.99, 1.41, 5.93], [5.99, 8.06, 6.94], [5.99, 5.23, 7.84], [5.99, 2.38, 8.77], [5.99, 9.05, 9.76], [5.99, 6.21, 10.75], [5.99, 3.41, 11.52], [5.99, 0.4, 12.81], [5.99, 3.41, 14.09], [5.99, 6.21, 14.86], [5.99, 9.06, 15.86], [5.99, 2.38, 16.84], [5.99, 5.23, 17.77], [5.99, 8.06, 18.67], [5.99, 1.41, 19.68], [5.99, 4.25, 20.6], [5.99, 7.09, 21.55], [5.99, 0.39, 22.52], [5.99, 3.26, 23.51], [1.5, 5.18, 3.1], [1.5, 2.36, 4.01], [1.5, 8.96, 5.01], [1.5, 6.16, 5.94], [1.5, 3.31, 6.91], [1.5, 0.51, 7.86], [1.5, 7.12, 8.9], [1.5, 4.3, 9.76], [1.5, 1.44, 10.85], [1.5, 5.02, 12.81], [1.5, 1.44, 14.76], [1.5, 4.3, 15.86], [1.5, 7.13, 16.71], [1.5, 0.51, 17.76], [1.5, 3.32, 18.7], [1.5, 6.16, 19.67], [1.5, 8.96, 20.61], [1.5, 2.36, 21.6], [1.5, 5.18, 22.52], [4.49, 5.18, 3.1], [4.49, 2.36, 4.02], [4.49, 8.96, 5.01], [4.49, 6.17, 5.94], [4.49, 3.31, 6.91], [4.47, 0.5, 7.88], [4.46, 7.11, 8.86], [4.48, 4.31, 9.75], [4.5, 1.47, 10.82], [4.46, 8.13, 11.52], [4.48, 5.25, 12.81], [4.46, 8.13, 14.09], [4.5, 1.47, 14.79], [4.48, 4.32, 15.86], [4.46, 7.11, 16.75], [4.47, 0.5, 17.74], [4.49, 3.31, 18.7], [4.49, 6.17, 19.67], [4.49, 8.96, 20.6], [4.49, 2.36, 21.6], [4.49, 5.18, 22.52], [7.48, 5.18, 3.1], [7.48, 2.36, 4.02], [7.48, 8.96, 5.01], [7.48, 6.17, 5.94], [7.48, 3.31, 6.91], [7.51, 0.5, 7.88], [7.51, 7.11, 8.86], [7.5, 4.32, 9.75], [7.47, 1.47, 10.82], [7.52, 8.13, 11.52], [7.5, 5.25, 12.81], [7.52, 8.13, 14.09], [7.48, 1.47, 14.79], [7.5, 4.32, 15.86], [7.51, 7.11, 16.75], [7.51, 0.5, 17.74], [7.48, 3.31, 18.7], [7.48, 6.17, 19.67], [7.48, 8.96, 20.6], [7.48, 2.36, 21.6], [7.48, 5.18, 22.52], [1.5, 7.81, 12.8]], "top_of_the_easiest_route_A": [[0.0, 9.08, 0.0], [0.0, 6.04, 1.29], [0.0, 6.04, 24.32], [2.99, 9.08, 0.0], [2.99, 6.04, 1.29], [2.99, 6.04, 24.32], [5.99, 9.08, 0.0], [5.99, 6.04, 1.29], [5.99, 6.04, 24.32], [1.5, 4.19, 0.0], [1.5, 1.36, 1.3], [1.5, 7.98, 1.96], [1.5, 7.98, 23.66], [1.5, 1.36, 24.31], [4.49, 4.19, 0.0], [4.49, 1.36, 1.3], [4.49, 7.98, 1.96], [4.49, 7.98, 23.66], [4.49, 1.36, 24.31], [7.48, 4.19, 0.0], [7.48, 1.36, 1.3], [7.48, 7.98, 1.96], [7.48, 7.98, 23.66], [7.48, 1.36, 24.31], [0.0, 3.26, 2.09], [-0.0, 0.38, 3.08], [-0.0, 7.07, 4.05], [-0.0, 4.21, 4.99], [-0.01, 1.37, 5.91], [-0.0, 8.01, 6.9], [-0.0, 5.18, 7.81], [-0.0, 2.32, 8.76], [0.04, 8.99, 9.77], [0.01, 6.14, 10.73], [0.01, 3.34, 11.53], [-0.0, 0.54, 12.88], [-0.0, 3.5, 14.1], [-0.02, 6.28, 14.89], [-0.01, 9.14, 15.91], [-0.0, 2.46, 16.88], [0.01, 5.29, 17.8], [0.0, 8.11, 18.7], [0.0, 1.46, 19.71], [0.0, 4.28, 20.62], [0.0, 7.12, 21.56], [0.0, 0.41, 22.53], [0.0, 3.27, 23.52], [2.99, 3.26, 2.1], [2.99, 0.38, 3.08], [2.99, 7.06, 4.02], [2.99, 4.21, 4.99], [2.99, 1.37, 5.9], [3.0, 7.99, 6.84], [3.0, 5.16, 7.79], [3.0, 2.31, 8.74], [3.0, 8.98, 9.55], [3.0, 6.0, 10.6], [3.0, 3.3, 11.51], [3.0, 0.81, 13.1], [3.0, 3.52, 14.12], [2.99, 6.37, 14.78], [2.99, 9.15, 15.88], [2.99, 2.47, 16.88], [2.99, 5.3, 17.77], [2.99, 8.11, 18.7], [2.99, 1.46, 19.71], [2.99, 4.29, 20.61], [2.99, 7.12, 21.56], [2.99, 0.41, 22.53], [2.99, 3.27, 23.52], [5.99, 3.25, 2.09], [5.99, 0.38, 3.08], [5.99, 7.07, 4.05], [5.99, 4.21, 4.99], [6.0, 1.37, 5.91], [6.0, 8.01, 6.9], [5.99, 5.18, 7.81], [5.99, 2.32, 8.76], [5.95, 8.99, 9.77], [5.98, 6.14, 10.73], [5.98, 3.34, 11.53], [5.99, 0.55, 12.88], [5.99, 3.5, 14.1], [6.0, 6.28, 14.89], [6.0, 9.14, 15.91], [5.99, 2.46, 16.88], [5.98, 5.29, 17.8], [5.98, 8.11, 18.7], [5.99, 1.46, 19.71], [5.99, 4.28, 20.62], [5.99, 7.12, 21.56], [5.99, 0.41, 22.53], [5.99, 3.27, 23.52], [1.5, 5.16, 3.09], [1.49, 2.34, 4.0], [1.5, 8.92, 4.99], [1.5, 6.12, 5.92], [1.5, 3.26, 6.9], [1.47, 0.46, 7.8], [1.48, 7.06, 8.83], [1.47, 4.18, 9.71], [1.54, 1.34, 10.88], [1.51, 5.29, 12.76], [1.38, 8.22, 14.02], [1.45, 1.6, 14.89], [1.5, 4.4, 15.87], [1.51, 7.18, 16.76], [1.51, 0.57, 17.78], [1.5, 3.37, 18.73], [1.5, 6.21, 19.69], [1.5, 8.99, 20.62], [1.5, 2.39, 21.62], [1.5, 5.2, 22.52], [4.49, 5.16, 3.09], [4.49, 2.34, 4.0], [4.49, 8.92, 4.99], [4.49, 6.12, 5.92], [4.49, 3.26, 6.9], [4.52, 0.46, 7.8], [4.51, 7.06, 8.83], [4.52, 4.18, 9.71], [4.46, 1.34, 10.88], [4.48, 5.3, 12.76], [4.61, 8.22, 14.02], [4.54, 1.6, 14.89], [4.48, 4.4, 15.87], [4.48, 7.18, 16.76], [4.48, 0.57, 17.78], [4.49, 3.37, 18.73], [4.49, 6.21, 19.69], [4.49, 8.99, 20.62], [4.49, 2.39, 21.62], [4.49, 5.2, 22.52], [7.48, 5.16, 3.09], [7.48, 2.34, 4.0], [7.48, 8.92, 5.0], [7.48, 6.12, 5.92], [7.48, 3.26, 6.91], [7.48, 0.42, 7.91], [7.49, 7.07, 8.85], [7.49, 4.28, 9.77], [7.49, 1.42, 10.82], [7.49, 8.1, 11.51], [7.49, 5.28, 12.76], [7.48, 8.21, 14.1], [7.48, 1.56, 14.77], [7.48, 4.37, 15.89], [7.48, 7.16, 16.8], [7.48, 0.57, 17.8], [7.48, 3.38, 18.74], [7.48, 6.21, 19.69], [7.48, 8.99, 20.62], [7.48, 2.39, 21.62], [7.48, 5.2, 22.52], [2.99, 8.1, 11.88]]}, "run_times": ["search for forms and paths on the learned potential PET-MAD (155 atoms): 759 s on 16 vCPUs (Intel Xeon).", "force constants on the learned potential PET-MAD, from which DFT's optimiser starts, 5 runs (155 atoms): 35 to 218 s each on 8 vCPUs (AMD EPYC, Intel Xeon).", "r²SCAN relaxations of forms, paths and saddles in the DFT code, 5 runs (155 atoms): 23 to 156 s each on one H100.", "search for forms and paths on the learned potential PET-MAD, 6 runs (127 to 155 atoms): 3 to 136 s each on 8 vCPUs (AMD EPYC, Intel Xeon).", "r²SCAN single point, with a search for lower electronic states, in the DFT code, 8 runs (127 to 155 atoms): 37 to 73 s each on one H100.", "PBEsol stresses of the perfect crystal, for its lattice, in the DFT code (2 atoms): 8 s on 16 vCPUs (AMD EPYC).", "PBEsol single point, with a search for lower electronic states, in the DFT code, 5 runs (127 to 155 atoms): 20 to 25 s each on one H100.", "RPBE stresses of the perfect crystal, for its lattice, in the DFT code (2 atoms): 8 s on 16 vCPUs (AMD EPYC).", "RPBE single point, with a search for lower electronic states, in the DFT code, 5 runs (127 to 155 atoms): 19 to 29 s each on one H100.", "r²SCAN single point, with a search for lower electronic states, in the DFT code, 2 runs (128 to 156 atoms): 322 to 903 s each on 16 vCPUs (AMD EPYC).", "PBEsol single point, with a search for lower electronic states, in the DFT code (156 atoms): 20 s on one H200.", "RPBE single point, with a search for lower electronic states, in the DFT code (156 atoms): 16 s on one H200.", "r²SCAN relaxations of forms, paths and saddles in the DFT code, 4 runs (127 atoms): 278 to 744 s each on 8 vCPUs (AMD EPYC 9755).", "PBEsol single point, with a search for lower electronic states, in the DFT code (128 atoms): 93 s on 16 vCPUs (AMD EPYC).", "RPBE single point, with a search for lower electronic states, in the DFT code (128 atoms): 83 s on 16 vCPUs (AMD EPYC)."]}